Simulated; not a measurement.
{"material": "Imma SiB₃(110) on Cmcm CaPtO₃(010)", "family": "junctions of semiconductors and insulators", "design": {"substrate": "CaPtO3", "film": "SiB3", "fit": 1}, "method": "One abrupt interface between two stoichiometric slabs in vacuum, at 0 K, with the film strained to the substrate. Indices are on the axes of each space group's standard setting. Each crystal was relaxed beforehand in r²SCAN+rVV10 in VASP. The learned potential PET-MAD ranked its faces and endings, and with D3 chose the arrangement, and but for magnetic metals and some other magnets set the film's thinning and inner displacements and each slab's far face, which DFT holds as they are. r²SCAN+rVV10 in our DFT code (PAW, 480 eV, dipole correction) relaxed up to 6 Å on each side of the interface, and the same atoms of each slab alone, for up to three pairs of endings. The values are those of the pair with the highest work of separation less the cost of its two cuts, which is the potential's less what the bare slabs gain in DFT. Band edges are those of the unstrained bulk crystals in HSE06, plus any spin–orbit shift from r²SCAN in VASP, lined up by the atoms' potentials in each slab's middle, and followed to the interface along any field there.", "check_against_measurements": {"summary": "The valence offsets were compared with published measurements on 103 pairs, whatever face was measured, and the conduction offsets on 40, many of them derived from measured gaps. They were 0.91 and 0.93 eV off (root mean square). Half of the valence offsets were within 0.38 eV, but 19 missed by over 1 eV, and the worst by 3.9 eV. Sorted afterwards, those with a face that is said to be made neutral by a partly filled plane, or with a warning of a field, did no better than predicting no change, and those with a gap of over 6 eV were about 1.2 eV off. The work and the dipole are unchecked. About a fifth of the library was added after this comparison: most of its magnets, ordered alloys and semimetals, every crystal of over 24 atoms, and those with Pr, Nd or a noble gas.", "properties": {"valence offset": {"bar": "missed, with a mean error in a change of 0.92 eV, against a bar of 0.35 and 1.76 for predicting no change", "least_change_taken_as_resolved": "0.95 eV"}, "conduction offset": {"bar": "missed, with a mean error in a change of 0.70 eV, against a bar of 0.35 and 1.42 for predicting no change", "least_change_taken_as_resolved": "0.95 eV"}}}, "known_limit": "Our DFT code often warns that a k-mesh, which is shifted off Γ, lacks the crystal's symmetry. For 107 bulk crystals with that warning, the HSE06 gaps were within 0.1 eV of VASP's. Its effect on the slabs is untested.", "warnings": ["Only those faces of SiB₃ that have small cells were tried, so it may have one of lower energy.", "Nothing tests how far the two crystals would react in time, or whether this interface could be grown. Other faces, endings or oxygen contents can give very different values."], "caution": "Some of these results are doubtful; see the notes after them.", "substrate": {"formula": "CaPtO3", "space_group": "Cmcm", "lattice_lengths_A": [3.142, 9.849, 7.357], "face": "(010)", "cells_in_the_ending": 1, "outer_planes_before_relaxing": "O, Pt at 1.3 Å, O at 2.1 Å, O at 2.5 Å (the cut goes through a plane of O₂, and leaves it partly filled, with O)", "on_the_relaxed_bare_face": "each element's outermost atom lies at a depth of 0.0 Å for O, 1.2 Å for Pt and 3.6 Å for Ca", "hse06_gap_eV": 3.11, "r2scan_rvv10_gap_without_spin_orbit_coupling_eV": 1.64, "spin_orbit_coupling_included": true, "bare_ionisation_energy_eV": 9.02, "bare_electron_affinity_eV": 5.91}, "film": {"formula": "SiB3", "space_group": "Imma", "lattice_lengths_A": [8.352, 12.542, 6.2], "face": "(110)", "cells_in_the_ending": 1, "outer_planes_before_relaxing": "B, SiB₂ at 0.4 Å, B₂ at 1.1 Å, Si₂B₂ at 1.6 Å", "on_the_relaxed_bare_face": "each element's outermost atom lies at a depth of 0.0 Å for B and 0.7 Å for Si", "note": "The lattice lengths are the unstrained crystal's, and the bare levels the strained film's.", "hse06_gap_eV": 2.19, "r2scan_rvv10_gap_without_spin_orbit_coupling_eV": 1.53, "spin_orbit_coupling_included": false, "bare_ionisation_energy_eV": 5.39, "bare_electron_affinity_eV": 3.2}, "fit": "1 cell of SiB₃(110) on 2 of CaPtO₃(010), with [001] along [100], in 46.2 Å² and 212 atoms; the film is strained by +1.4% and −2.4% in the plane and +0.3% along its normal", "values": {"valence_offset_eV": 0.94, "conduction_offset_eV": 0.02, "work_of_separation_J_per_m2": 4.58, "shortest_distance_across_A": 1.63, "interface_dipole_eV": -2.69, "alignment": "between types I and II, as the two conduction edges are nearly level"}, "standard_errors": {}, "definitions": {"valence_offset_eV": "The film's valence edge less the substrate's.", "conduction_offset_eV": "The film's conduction edge less the substrate's.", "work_of_separation_J_per_m2": "The energy to part the interface into two relaxed slabs, with the film still strained.", "shortest_distance_across_A": "The shortest distance between an atom of the substrate and one of the film.", "interface_dipole_eV": "How far joining raises the film's levels against the substrate's, from where a common vacuum level puts them."}, "search": ["the learned potential PET-MAD, with D3's dispersion, relaxed 32 placings of 3 pairs of endings, and has a work of separation of 4.56 J/m² for this one", "CaPtO₃ ends, before relaxing and in one cell of its face, in O, Pt at 1.3 Å, O at 2.1 Å, O at 2.5 Å (the cut goes through a plane of O₂, and leaves it partly filled, with O)", "SiB₃ ends, before relaxing and in one cell of its face, in B, SiB₂ at 0.4 Å, B₂ at 1.1 Å, Si₂B₂ at 1.6 Å"], "other_endings": ["in the same DFT with CaPtO₃ ending in Ca, O₂ at 1.2 Å, O at 1.7 Å, Pt₂ at 2.5 Å (the cut goes through a plane of Ca₂, and leaves it partly filled, with Ca), which ranks 1.11 J/m² behind: valence offset +0.82 eV, conduction offset −0.10 eV, dipole +3.39 eV and work of separation 3.42 J/m², with a bare ionisation energy of 2.82 eV for CaPtO₃ and B–O nearest across (its joined cell's furthest atom, of O, moved 1.20 Å; less sure, for a field in a slab, states deep in a bare slab's gap and the start of a reaction or of mixing)", "in the same DFT with CaPtO₃ ending in Ca, O₂ at 1.2 Å, O at 1.6 Å, Pt₂ at 2.5 Å (the cut goes through a plane of Ca₂, and leaves it partly filled, with Ca), which ranks 1.38 J/m² behind: valence offset +1.12 eV, conduction offset +0.20 eV, dipole +2.82 eV and work of separation 3.24 J/m², with a bare ionisation energy of 3.68 eV for CaPtO₃ and B–O nearest across (its joined cell's furthest atom, of O, moved 0.82 Å; less sure, for a field in a slab and states deep in a bare slab's gap)"], "bonding": "shortest distance across 1.63 Å (Si–O, the film's atom first); contacts within 1.17 times their covalent radii and 0.7 Å of both atoms' shortest: Si–O 8.7 per nm² at 1.63–1.73 Å, B–Pt 4.3 per nm² at 2.05–2.09 Å", "structure": {"cell_A": [[-6.284, 0.0, 0.0], [-3.142, -7.357, 0.0], [0.0, 0.0, 64.0]], "symbols": "O Pt O O Ca Ca O O O Pt Pt O O O Ca Ca O O O Pt Pt O O O Ca Ca O O O Pt Pt O O O Ca Ca O O O Pt Pt O O O Ca Ca O O Pt O O Pt O O Ca Ca O O O Pt Pt O O O Ca Ca O O O Pt Pt O O O Ca Ca O O O Pt Pt O O O Ca Ca O O O Pt Pt O O O Ca Ca O O Pt O B B B Si B B Si B B Si B B Si B B B B B B Si B B Si B B Si B B Si B B B B B B Si B B Si B B Si B B Si B B B B B B Si B B Si B B Si B B Si B B B B B B Si B B Si B B Si B B Si B B B B B B Si B B Si B B Si B B Si B B B B B B Si B B Si B B Si B B Si B B B", "substrate_atoms": 100, "positions_from_the_learned_potential_A": [[-3.14, -3.4, 6.85], [-4.71, -3.55, 8.0], [-4.71, -1.85, 8.95], [-6.28, -4.15, 9.28], [-4.71, -5.35, 10.52], [-6.28, -1.95, 10.49], [-4.71, -0.29, 11.6], [-4.71, -3.32, 11.71], [-6.29, -5.51, 12.12], [-6.28, -3.67, 12.96], [-6.28, -7.35, 12.91], [-6.28, -1.84, 13.74], [-4.71, -7.01, 14.2], [-4.71, -4.03, 14.2], [-3.14, -5.52, 15.38], [-4.71, -1.84, 15.4], [-6.28, -0.35, 16.58], [-6.28, -3.33, 16.58], [-4.71, -5.52, 17.03], [-4.71, -3.68, 17.85], [-1.57, 0.0, 17.85], [-4.71, -1.84, 18.67], [-6.28, -7.01, 19.12], [-6.28, -4.03, 19.12], [-4.71, -5.52, 20.3], [-6.28, -1.84, 20.33], [-4.71, -0.35, 21.51], [-4.71, -3.33, 21.51], [-6.28, -5.52, 21.96], [-6.28, -3.68, 22.78], [-3.14, 0.0, 22.78], [-6.28, -1.84, 23.59], [-4.71, -7.01, 24.05], [-4.71, -4.03, 24.05], [-3.14, -5.52, 25.23], [-4.71, -1.84, 25.25], [-6.28, -0.35, 26.43], [-6.28, -3.33, 26.43], [-4.71, -5.52, 26.88], [-4.71, -3.68, 27.7], [-4.71, -7.34, 27.69], [-4.7, -1.84, 28.52], [-3.16, -7.01, 28.96], [-3.13, -3.97, 29.0], [-4.63, -5.25, 30.34], [-6.22, -1.88, 30.22], [-4.72, -0.67, 31.22], [-2.87, -5.41, 31.73], [-7.0, -7.0, 32.61], [-6.0, -5.36, 33.74], [-6.28, -3.4, 6.85], [-1.57, -3.55, 8.0], [-1.57, -1.85, 8.95], [-3.14, -4.15, 9.28], [-7.86, -5.35, 10.52], [-3.14, -1.95, 10.49], [-1.57, -0.29, 11.6], [-1.57, -3.32, 11.71], [-3.14, -5.51, 12.12], [-3.14, -3.67, 12.96], [-3.14, -7.35, 12.91], [-3.14, -1.84, 13.74], [-7.86, -7.01, 14.2], [-7.86, -4.03, 14.2], [-6.28, -5.52, 15.38], [-1.57, -1.84, 15.4], [-3.14, -0.35, 16.58], [-3.14, -3.33, 16.58], [-7.86, -5.52, 17.03], [-7.86, -3.68, 17.85], [-4.71, 0.0, 17.85], [-1.57, -1.84, 18.67], [-3.14, -7.01, 19.12], [-3.14, -4.03, 19.12], [-7.86, -5.52, 20.3], [-3.14, -1.84, 20.33], [-1.57, -0.35, 21.51], [-1.57, -3.33, 21.51], [-3.14, -5.52, 21.96], [-3.14, -3.68, 22.78], [0.0, 0.0, 22.78], [-3.14, -1.84, 23.59], [-7.86, -7.01, 24.05], [-7.86, -4.03, 24.05], [-6.28, -5.52, 25.23], [-1.57, -1.84, 25.25], [-3.14, -0.35, 26.43], [-3.14, -3.33, 26.43], [-7.86, -5.52, 26.88], [-1.57, -3.66, 27.7], [-4.71, -0.01, 27.68], [-1.52, -1.83, 28.53], [-6.28, -6.99, 28.91], [-6.29, -4.01, 28.98], [-7.86, -5.68, 30.01], [-3.1, -1.68, 30.13], [-5.43, -7.11, 31.4], [-5.66, -3.66, 31.7], [-3.84, -7.16, 32.57], [-8.58, -7.07, 33.95], [-2.44, -0.4, 57.15], [-3.28, -1.77, 56.9], [-1.66, -1.81, 56.89], [-8.74, -6.67, 56.61], [-3.92, -0.28, 56.32], [-0.97, -0.35, 56.28], [-5.17, -4.8, 55.72], [-5.61, -6.72, 55.78], [-2.48, -2.81, 55.77], [-2.87, -4.72, 55.59], [-3.94, -1.83, 55.32], [-1.04, -1.89, 55.28], [-5.64, -2.76, 54.84], [-3.45, -0.28, 54.58], [-1.48, -0.33, 54.55], [-2.5, -1.78, 54.26], [-2.49, -5.54, 53.77], [-7.77, -7.0, 53.48], [-3.43, -7.05, 53.45], [-5.59, -4.62, 53.27], [-7.34, -5.44, 52.77], [-3.88, -5.52, 52.7], [-2.86, -2.59, 52.4], [-2.47, -4.55, 52.25], [-5.57, -0.55, 52.25], [-5.18, -2.51, 52.12], [-7.3, -6.94, 51.78], [-3.83, -7.01, 51.72], [-2.43, -0.44, 51.18], [-7.76, -5.4, 51.05], [-3.42, -5.45, 51.01], [-8.7, -6.88, 50.7], [-5.56, -3.32, 50.31], [-6.56, -4.75, 50.0], [-4.62, -4.8, 49.97], [-2.43, -2.4, 49.83], [-6.97, -3.18, 49.29], [-4.16, -3.27, 49.24], [-5.17, -0.35, 48.89], [-5.56, -2.3, 48.77], [-5.62, -5.64, 48.75], [-2.87, -0.23, 48.64], [-7.02, -4.68, 48.28], [-4.21, -4.76, 48.24], [-2.47, -5.54, 47.69], [-6.56, -3.14, 47.56], [-4.62, -3.19, 47.53], [-5.62, -4.63, 47.21], [-2.48, -1.05, 46.83], [-1.48, -2.49, 46.51], [-3.42, -2.54, 46.48], [-5.61, -0.15, 46.35], [-1.07, -0.92, 45.8], [-3.88, -1.0, 45.75], [-6.01, -5.45, 45.4], [-2.48, -0.04, 45.28], [-2.42, -3.38, 45.27], [-8.31, -5.33, 45.15], [-7.3, -2.42, 44.8], [-3.83, -2.49, 44.75], [-5.57, -3.27, 44.2], [-1.47, -0.88, 44.07], [-3.42, -0.93, 44.04], [-2.42, -2.36, 43.72], [-8.7, -6.15, 43.34], [-0.27, -0.23, 43.02], [-4.62, -0.28, 42.99], [-5.57, -5.24, 42.86], [-3.83, -6.02, 42.31], [-7.3, -6.1, 42.26], [-2.03, -3.19, 41.91], [-2.42, -5.14, 41.79], [-5.62, -1.12, 41.78], [-6.01, -3.07, 41.66], [-0.74, -0.16, 41.31], [-4.21, -0.24, 41.26], [-2.47, -1.02, 40.72], [-3.42, -5.98, 40.58], [-7.76, -6.03, 40.55], [-5.62, -0.1, 40.23], [-5.62, -3.89, 39.85], [-4.62, -5.32, 39.54], [-6.56, -5.37, 39.5], [-2.47, -2.98, 39.37], [-4.21, -3.76, 38.82], [-7.02, -3.83, 38.76], [-5.98, -0.9, 38.45], [-5.61, -2.86, 38.28], [-5.57, -6.22, 38.3], [-2.02, -0.83, 38.18], [-4.16, -5.26, 37.84], [-6.99, -5.34, 37.79], [-8.72, -6.19, 37.24], [-4.61, -3.75, 37.07], [-6.55, -3.79, 37.03], [-5.56, -5.22, 36.81], [-2.41, -1.7, 36.38], [-3.43, -3.1, 35.96], [-1.43, -3.13, 35.94], [-5.54, -0.67, 35.68], [-3.83, -1.53, 35.34], [-0.98, -1.57, 35.31], [-5.24, -6.07, 35.09], [-2.4, -0.62, 35.0], [-2.44, -3.86, 34.64], [-2.96, -5.73, 34.79], [-3.93, -2.93, 34.19], [-7.29, -2.94, 34.18], [-5.67, -3.71, 33.31], [-3.26, -1.33, 33.67], [-1.51, -1.36, 33.6], [-2.45, -2.78, 33.31]], "relaxed_positions_A": [[-3.14, -3.4, 6.85], [-4.71, -3.55, 8.0], [-4.71, -1.85, 8.95], [-6.28, -4.15, 9.28], [-4.71, -5.35, 10.52], [-6.28, -1.95, 10.49], [-4.71, -0.29, 11.6], [-4.71, -3.32, 11.71], [-6.29, -5.51, 12.12], [-6.28, -3.67, 12.96], [-6.28, -7.35, 12.91], [-6.28, -1.84, 13.74], [-4.71, -7.01, 14.2], [-4.71, -4.03, 14.2], [-3.14, -5.52, 15.38], [-4.71, -1.84, 15.4], [-6.28, -0.35, 16.58], [-6.28, -3.33, 16.58], [-4.71, -5.52, 17.03], [-4.71, -3.68, 17.85], [-1.57, 0.0, 17.85], [-4.71, -1.84, 18.67], [-6.28, -7.01, 19.12], [-6.28, -4.03, 19.12], [-4.71, -5.52, 20.3], [-6.28, -1.84, 20.33], [-4.71, -0.35, 21.51], [-4.71, -3.33, 21.51], [-6.28, -5.52, 21.96], [-6.28, -3.68, 22.78], [-3.14, 0.0, 22.78], [-6.28, -1.84, 23.59], [-4.71, -7.01, 24.05], [-4.71, -4.03, 24.05], [-3.14, -5.52, 25.23], [-4.71, -1.84, 25.25], [-6.28, -0.35, 26.43], [-6.28, -3.33, 26.43], [-4.71, -5.52, 26.88], [-4.71, -3.68, 27.7], [-4.71, -7.34, 27.69], [-4.71, -1.84, 28.52], [-3.16, -6.99, 28.94], [-3.12, -3.98, 28.99], [-4.64, -5.23, 30.37], [-6.22, -1.88, 30.27], [-4.69, -0.66, 31.2], [-2.91, -5.34, 31.71], [-6.94, -7.02, 32.6], [-5.96, -5.42, 33.74], [-6.28, -3.4, 6.85], [-1.57, -3.55, 8.0], [-1.57, -1.85, 8.95], [-3.14, -4.15, 9.28], [-7.86, -5.35, 10.52], [-3.14, -1.95, 10.49], [-1.57, -0.29, 11.6], [-1.57, -3.32, 11.71], [-3.14, -5.51, 12.12], [-3.14, -3.67, 12.96], [-3.14, -7.35, 12.91], [-3.14, -1.84, 13.74], [-7.86, -7.01, 14.2], [-7.86, -4.03, 14.2], [-6.28, -5.52, 15.38], [-1.57, -1.84, 15.4], [-3.14, -0.35, 16.58], [-3.14, -3.33, 16.58], [-7.86, -5.52, 17.03], [-7.86, -3.68, 17.85], [-4.71, 0.0, 17.85], [-1.57, -1.84, 18.67], [-3.14, -7.01, 19.12], [-3.14, -4.03, 19.12], [-7.86, -5.52, 20.3], [-3.14, -1.84, 20.33], [-1.57, -0.35, 21.51], [-1.57, -3.33, 21.51], [-3.14, -5.52, 21.96], [-3.14, -3.68, 22.78], [0.0, 0.0, 22.78], [-3.14, -1.84, 23.59], [-7.86, -7.01, 24.05], [-7.86, -4.03, 24.05], [-6.28, -5.52, 25.23], [-1.57, -1.84, 25.25], [-3.14, -0.35, 26.43], [-3.14, -3.33, 26.43], [-7.86, -5.52, 26.88], [-1.56, -3.66, 27.7], [-4.72, -0.0, 27.68], [-1.49, -1.83, 28.52], [-6.29, -6.98, 28.9], [-6.29, -4.02, 28.97], [-7.87, -5.66, 30.05], [-3.09, -1.65, 30.09], [-5.39, -7.16, 31.35], [-5.72, -3.69, 31.71], [-3.81, -7.21, 32.54], [-8.54, -7.07, 33.86], [-2.42, -0.45, 57.2], [-3.26, -1.81, 56.96], [-1.64, -1.85, 56.95], [-8.73, -6.71, 56.66], [-3.91, -0.32, 56.38], [-0.96, -0.39, 56.34], [-5.15, -4.84, 55.77], [-5.59, -6.76, 55.83], [-2.47, -2.85, 55.82], [-2.85, -4.76, 55.64], [-3.93, -1.87, 55.37], [-1.02, -1.93, 55.34], [-5.62, -2.8, 54.89], [-3.44, -0.33, 54.63], [-1.47, -0.37, 54.6], [-2.48, -1.82, 54.31], [-2.47, -5.59, 53.83], [-7.75, -7.04, 53.54], [-3.42, -7.09, 53.51], [-5.57, -4.67, 53.33], [-7.32, -5.48, 52.82], [-3.86, -5.56, 52.75], [-2.84, -2.63, 52.46], [-2.45, -4.59, 52.3], [-5.55, -0.59, 52.3], [-5.16, -2.55, 52.18], [-7.28, -6.98, 51.83], [-3.81, -7.06, 51.78], [-2.41, -0.48, 51.23], [-7.74, -5.44, 51.1], [-3.4, -5.49, 51.07], [-8.68, -6.93, 50.75], [-5.54, -3.36, 50.37], [-6.54, -4.79, 50.05], [-4.6, -4.84, 50.02], [-2.41, -2.45, 49.89], [-6.95, -3.22, 49.34], [-4.14, -3.31, 49.29], [-5.15, -0.39, 48.94], [-5.54, -2.34, 48.82], [-5.6, -5.68, 48.81], [-2.85, -0.27, 48.69], [-7.0, -4.72, 48.34], [-4.19, -4.8, 48.29], [-2.45, -5.58, 47.75], [-6.54, -3.18, 47.61], [-4.6, -3.23, 47.58], [-5.6, -4.67, 47.26], [-2.46, -1.09, 46.88], [-1.46, -2.53, 46.57], [-3.4, -2.58, 46.53], [-5.59, -0.19, 46.4], [-1.05, -0.97, 45.86], [-3.86, -1.04, 45.8], [-5.99, -5.49, 45.45], [-2.46, -0.08, 45.34], [-2.4, -3.42, 45.32], [-8.29, -5.37, 45.2], [-7.28, -2.46, 44.86], [-3.81, -2.54, 44.8], [-5.55, -3.32, 44.26], [-1.46, -0.92, 44.13], [-3.4, -0.97, 44.09], [-2.4, -2.41, 43.78], [-8.68, -6.19, 43.39], [-0.26, -0.27, 43.08], [-4.6, -0.32, 43.05], [-5.55, -5.28, 42.91], [-3.81, -6.06, 42.37], [-7.28, -6.14, 42.32], [-2.01, -3.23, 41.97], [-2.4, -5.18, 41.85], [-5.6, -1.16, 41.83], [-5.99, -3.11, 41.72], [-0.72, -0.2, 41.36], [-4.19, -0.28, 41.32], [-2.45, -1.06, 40.77], [-3.4, -6.02, 40.64], [-7.74, -6.07, 40.6], [-5.6, -0.15, 40.29], [-5.6, -3.93, 39.91], [-4.6, -5.36, 39.59], [-6.54, -5.41, 39.56], [-2.45, -3.02, 39.42], [-4.19, -3.8, 38.88], [-7.0, -3.87, 38.82], [-5.99, -0.96, 38.49], [-5.59, -2.91, 38.33], [-5.55, -6.27, 38.36], [-2.02, -0.87, 38.22], [-4.14, -5.31, 37.89], [-6.97, -5.38, 37.85], [-8.69, -6.2, 37.31], [-4.6, -3.79, 37.12], [-6.54, -3.84, 37.09], [-5.55, -5.28, 36.84], [-2.41, -1.74, 36.41], [-3.43, -3.14, 36.02], [-1.42, -3.17, 35.99], [-5.54, -0.74, 35.92], [-3.84, -1.55, 35.38], [-0.97, -1.6, 35.35], [-5.21, -6.09, 35.11], [-2.39, -0.64, 35.04], [-2.43, -3.94, 34.72], [-2.93, -5.83, 34.78], [-3.94, -2.97, 34.23], [-7.25, -2.99, 34.25], [-5.67, -3.76, 33.34], [-3.26, -1.34, 33.71], [-1.5, -1.38, 33.63], [-2.44, -2.81, 33.45]], "largest_force_eV_per_A": 0.078}, "notes_on_the_results": {"warnings": ["The slab of CaPtO₃ carries a field, by which its levels are put 0.21 eV higher at the interface than in its middle. The values are less sure for that.", "Alone, the slab of CaPtO₃ has states deep in its gap, as a face that isn't fully reconstructed does. Its bare levels, the dipole and the work may therefore be far from a real surface's, and so may the line-up where the crystals hardly bond.", "Alone, the slab of SiB₃ has states deep in its gap, as a face that isn't fully reconstructed does. Its bare levels, the dipole and the work may therefore be far from a real surface's, and so may the line-up where the crystals hardly bond.", "The joined cell has rearranged, moving an atom of O in CaPtO₃ by 2.0 Å, and another search could end elsewhere.", "The crystals have begun to react or mix, and the values include that. These atoms have lost at least half of their shortest bonds to their own crystal, and are bonded to the other: 1 O of CaPtO₃ (from Pt to Si)."]}, "run_times": ["structure search with the learned potential PET-MAD and D3 (212 atoms): 1,012 s on 16 vCPUs (AMD EPYC).", "r²SCAN+rVV10 potentials and edges of a bulk crystal in our DFT code, 2 runs (10 to 32 atoms): 5 to 14 s each on 16 vCPUs (AMD EPYC).", "HSE06 band edges of a bulk crystal in our DFT code, 2 runs (10 to 32 atoms): 6 to 16 s each on 16 vCPUs (AMD EPYC, Intel Xeon).", "r²SCAN+rVV10 relaxation of a slab in our DFT code, 7 runs (100 to 212 atoms): 121 to 1,415 s each on 16 vCPUs (AMD EPYC, Intel Xeon).", "r²SCAN+rVV10 single point of a slab in our DFT code, 7 runs (100 to 212 atoms): 53 to 684 s each on 16 vCPUs (AMD EPYC, Intel Xeon)."]}